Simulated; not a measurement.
{"series": "Thermal ALD from Ti(N(CH3)2)4 and AlI3 and then H2", "what_changes": "the film or its face", "about": "These values are gathered from the members' own records, and the series may have further members that aren't given here. A pair of members is compared in the methods that have both. The methods disagree on it if two put it in opposite orders, each by more than any stated margin, and it's otherwise too close to tell if one is within that margin. Signs are counted likewise. A percentage is null where the mean size is within the margin. Agreement between methods doesn't show that they're right.", "quantities": [{"quantity": "the lowest temperature at which one dose of the precursor by itself leaves a C atom a nm² in broken ligands, in K", "methods_and_checks": ["Our own mean-field simulations of thermal ALD on one face of the film, every 25 °C from 50 to 650 °C, with rate constants from plane-wave DFT: rev-vdW-DF2's structures and vibrations, and each functional's single points. Doses are 10 Pa of the precursor for 2 s and 100 Pa of each co-reactant for 10 s. optB88-vdW is close kin to rev-vdW-DF2, and RPBE has no dispersion, which can give a molecule a false barrier to landing. The model has only the film's own surface and buries free carbon only where a quantity says so, so it can miss the decomposition that ends a real window. It assumes that by-products never return, so that an uphill cycle can run, that a dose of Si or B limits itself, and that just one layer of a compound film can react in a cycle, and mixes freely. It also assumes that H and a co-reactant's own species don't crowd the precursor's, though in DFT's layers they do. Many windows rest on that, so a note gives rev-vdW-DF2's value with shared crowding where it differs. Each cycle has its own list of steps, whose choice can change a carbon-bearing precursor's growth hundreds of times, and decide whether there is any. A full layer can jam, since a step's products need their whole size in it, which can give a false lack of growth. Growth can be very sensitive to those sizes: making one residue 7% smaller cut one cycle's a hundredfold, and giving fragments that differ only in H their own sizes, in place of one, moved some onsets by over 200 K, in several functionals alike. Growth counts as the film's where it's near its composition, the precursor doesn't go on depositing with its residues, and no one foreign solid stays favoured, with over one atom a nm² of its foreign elements on the face, through all the doses (in unlimited growth, the precursor's) of the last cycle, or of most of the last ones where they swing. One usually is after some dose, so a real film may be impure. Growth doesn't count as self-limited where a longer dose of the precursor, or of a co-reactant with Al or Zn, was found to raise the deposit steeply, to several layers. All four functionals put every checked deposition from a halide, a carbonyl or RuO4 too far uphill, by about half of its enthalpy's mean size, so a lack of growth, or etching, may be false even where they agree. This model missed our pass mark against published processes (70% of each outcome right, and temperatures within 50 K, better than guessing their median and 75% in order). So did an earlier version, whose cases guided its changes. It ran at its own doses, on flat faces, and is fitted to no case, but wasn't built blind to any. Growth counted, self-limited or not, at any temperature that the paper tried, unless one foreign solid stayed favoured. The figures are rev-vdW-DF2's. Its new cases are too few for a pass. Of 6 processes that grew the metal, it grew it in 3, but all of those are just old cases with one more dose. In 6 that grew an oxide or a nitride, it grew no metal, but nothing else either. For 7 precursors, its temperatures of decomposition were a mean 219 K from the published ones (42% of the absolute temperature; +162 K with its sign), or 120 K (23%; +40 K) if their carbon can become graphite, against 85 K for guessing their median. Many of the published ones are only upper bounds, and one is disputed. On the old cases, which are no test of the changes, it grew the metal in 19 of the 24 that did (RPBE in 4, and rev-vdW-DF2 in 2 if every adsorbate crowds every other), and wrongly in 3 of the 11 that didn't. It was off by 78 K (16%; +58 K) in 18 lowest reported temperatures of growth, against 47 K for guessing, and by 267 K (50%; +255 K) in 8 of decomposition, or 126 K (24%; +37 K) with graphite, against 86 K. Temperatures outside 50 to 650 °C count as those ends, and without graphite 9 of the 15 precursors didn't decompose below 650 °C. Most of the processes that grew the metal burn the ligands of Ru, Rh or Ir, and none confirms the model's growth from a chloride, or of a silicide or an aluminide. The model also missed our pass mark on published processes for Co, Cu, Ni, Pt, W and four nitrides, with no silicide or aluminide among them. They were listed beforehand, but the model was then changed after runs on closely related cycles, and a few weren't calculated. In rev-vdW-DF2 it grew the metal in 13 of 15 that did (7 if every adsorbate crowds every other, and 4 in RPBE), though two of those were only a Cu precursor's own decomposition. The count stayed at 13 until more of nitrogen's steps were added, which made it 14, but that came after these results had been seen, so the gain is no test. It grew the metal in just 2 of 12 more that had been set aside as poorer tests. It grew a conducting nitride in 2 of 10 that did, and only from 450 °C. Of 28 that gave an oxide, another nitride or nothing, it wrongly grew the conductor in 11 (4 with that crowding), and nothing in 14. With O₂ or O₃ as the only co-reactant, all 12 processes of Co, Cu, Ni and W really gave oxides, but it gave the metal in 7. It was off by a mean 122 K (23% of the absolute temperature; +89 K with its sign) in 11 lowest reported temperatures of growth, most of all on the nitrides, against 79 K for guessing their median. In 11 temperatures of decomposition, many only bounds and none on Cu or Ni, it was off by 264 K (51%; +264 K), or 135 K (26%; +84 K) with graphite, against 66 K. Those figures count as 650 °C the 2 that didn't grow below that, and the 7 that didn't decompose (1 with graphite)."], "members": [{"member": "Al₃Ti(110)", "note": "None up to 923 K in RPBE. The precursor's carbon has no sink in the model's main runs, so any that stays shuts the face, and limits the growth by assumption. A lack of deposition by the precursor alone, or a window's upper end, is therefore no sign that it's stable. In the other limit, if its carbon can also become graphite with no barrier, which may be too easy, the precursor alone first goes on depositing at 625 °C in rev-vdW-DF2. Only bare C atoms and chains become graphite, so any other fragments can jam the face, and delay that by over 100 K. Near or below the simulated amounts of C* and N*, DFT's layers rebuild the face or react, so their saturation is unsure, and a real face may go on reacting.", "rev-vdW-DF2": 373.0, "r²SCAN+rVV10": 398.0, "optB88-vdW": 373.0}, {"member": "γ-TiAl(110)", "note": "None up to 923 K in RPBE. The precursor's carbon has no sink in the model's main runs, so any that stays shuts the face, and limits the growth by assumption. A lack of deposition by the precursor alone, or a window's upper end, is therefore no sign that it's stable. In the other limit, if its carbon can also become graphite with no barrier, which may be too easy, the precursor alone still stops up to 650 °C in rev-vdW-DF2. Other residues, or fragments that don't reach bare C, can still shut the face, so that is no sign of stability either. Near or below the simulated amounts of C*, DFT's layers rebuild the face or react, so their saturation is unsure, and a real face may go on reacting.", "rev-vdW-DF2": 373.0, "r²SCAN+rVV10": 398.0, "optB88-vdW": 373.0}], "agreement": {"margin": 25.0, "all methods": {"on_each_member's_sign": {"agree": 2, "disagree": 0}, "on_each_pair's_order": {"agree": 0, "disagree": 0, "too_close_to_tell": 1}}, "r²SCAN+rVV10 against rev-vdW-DF2": {"on_each_member's_sign": {"agree": 2, "disagree": 0}, "on_each_pair's_order": {"agree": 0, "disagree": 0, "too_close_to_tell": 1}, "mean_difference": 25.0, "mean_absolute_difference_as_percent_of_the_mean_size": 6.7, "mean_absolute_difference_in_changes_between_members_as_percent_of_their_mean_size": null}, "optB88-vdW against rev-vdW-DF2": {"on_each_member's_sign": {"agree": 2, "disagree": 0}, "on_each_pair's_order": {"agree": 0, "disagree": 0, "too_close_to_tell": 1}, "mean_difference": 0.0, "mean_absolute_difference_as_percent_of_the_mean_size": 0.0, "mean_absolute_difference_in_changes_between_members_as_percent_of_their_mean_size": null}}}, {"quantity": "the width of the film's window of self-limited growth up to 400 °C, in K (25 for each temperature in it)", "methods_and_checks": ["Our own mean-field simulations of thermal ALD on one face of the film, every 25 °C from 50 to 650 °C, with rate constants from plane-wave DFT: rev-vdW-DF2's structures and vibrations, and each functional's single points. Doses are 10 Pa of the precursor for 2 s and 100 Pa of each co-reactant for 10 s. optB88-vdW is close kin to rev-vdW-DF2, and RPBE has no dispersion, which can give a molecule a false barrier to landing. The model has only the film's own surface and buries free carbon only where a quantity says so, so it can miss the decomposition that ends a real window. It assumes that by-products never return, so that an uphill cycle can run, that a dose of Si or B limits itself, and that just one layer of a compound film can react in a cycle, and mixes freely. It also assumes that H and a co-reactant's own species don't crowd the precursor's, though in DFT's layers they do. Many windows rest on that, so a note gives rev-vdW-DF2's value with shared crowding where it differs. Each cycle has its own list of steps, whose choice can change a carbon-bearing precursor's growth hundreds of times, and decide whether there is any. A full layer can jam, since a step's products need their whole size in it, which can give a false lack of growth. Growth can be very sensitive to those sizes: making one residue 7% smaller cut one cycle's a hundredfold, and giving fragments that differ only in H their own sizes, in place of one, moved some onsets by over 200 K, in several functionals alike. Growth counts as the film's where it's near its composition, the precursor doesn't go on depositing with its residues, and no one foreign solid stays favoured, with over one atom a nm² of its foreign elements on the face, through all the doses (in unlimited growth, the precursor's) of the last cycle, or of most of the last ones where they swing. One usually is after some dose, so a real film may be impure. Growth doesn't count as self-limited where a longer dose of the precursor, or of a co-reactant with Al or Zn, was found to raise the deposit steeply, to several layers. All four functionals put every checked deposition from a halide, a carbonyl or RuO4 too far uphill, by about half of its enthalpy's mean size, so a lack of growth, or etching, may be false even where they agree. This model missed our pass mark against published processes (70% of each outcome right, and temperatures within 50 K, better than guessing their median and 75% in order). So did an earlier version, whose cases guided its changes. It ran at its own doses, on flat faces, and is fitted to no case, but wasn't built blind to any. Growth counted, self-limited or not, at any temperature that the paper tried, unless one foreign solid stayed favoured. The figures are rev-vdW-DF2's. Its new cases are too few for a pass. Of 6 processes that grew the metal, it grew it in 3, but all of those are just old cases with one more dose. In 6 that grew an oxide or a nitride, it grew no metal, but nothing else either. For 7 precursors, its temperatures of decomposition were a mean 219 K from the published ones (42% of the absolute temperature; +162 K with its sign), or 120 K (23%; +40 K) if their carbon can become graphite, against 85 K for guessing their median. Many of the published ones are only upper bounds, and one is disputed. On the old cases, which are no test of the changes, it grew the metal in 19 of the 24 that did (RPBE in 4, and rev-vdW-DF2 in 2 if every adsorbate crowds every other), and wrongly in 3 of the 11 that didn't. It was off by 78 K (16%; +58 K) in 18 lowest reported temperatures of growth, against 47 K for guessing, and by 267 K (50%; +255 K) in 8 of decomposition, or 126 K (24%; +37 K) with graphite, against 86 K. Temperatures outside 50 to 650 °C count as those ends, and without graphite 9 of the 15 precursors didn't decompose below 650 °C. Most of the processes that grew the metal burn the ligands of Ru, Rh or Ir, and none confirms the model's growth from a chloride, or of a silicide or an aluminide. The model also missed our pass mark on published processes for Co, Cu, Ni, Pt, W and four nitrides, with no silicide or aluminide among them. They were listed beforehand, but the model was then changed after runs on closely related cycles, and a few weren't calculated. In rev-vdW-DF2 it grew the metal in 13 of 15 that did (7 if every adsorbate crowds every other, and 4 in RPBE), though two of those were only a Cu precursor's own decomposition. The count stayed at 13 until more of nitrogen's steps were added, which made it 14, but that came after these results had been seen, so the gain is no test. It grew the metal in just 2 of 12 more that had been set aside as poorer tests. It grew a conducting nitride in 2 of 10 that did, and only from 450 °C. Of 28 that gave an oxide, another nitride or nothing, it wrongly grew the conductor in 11 (4 with that crowding), and nothing in 14. With O₂ or O₃ as the only co-reactant, all 12 processes of Co, Cu, Ni and W really gave oxides, but it gave the metal in 7. It was off by a mean 122 K (23% of the absolute temperature; +89 K with its sign) in 11 lowest reported temperatures of growth, most of all on the nitrides, against 79 K for guessing their median. In 11 temperatures of decomposition, many only bounds and none on Cu or Ni, it was off by 264 K (51%; +264 K), or 135 K (26%; +84 K) with graphite, against 66 K. Those figures count as 650 °C the 2 that didn't grow below that, and the 7 that didn't decompose (1 with graphite)."], "members": [{"member": "Al₃Ti(110)", "note": "The precursor's carbon has no sink in the model's main runs, so any that stays shuts the face, and limits the growth by assumption. A lack of deposition by the precursor alone, or a window's upper end, is therefore no sign that it's stable. In the other limit, if its carbon can also become graphite with no barrier, which may be too easy, the precursor alone first goes on depositing at 625 °C in rev-vdW-DF2. Only bare C atoms and chains become graphite, so any other fragments can jam the face, and delay that by over 100 K. In rev-vdW-DF2 at 350 to 400 °C a dose converts or removes nearly all of the main solid in the one layer within reach, so with a deeper reach it might go on. Near or below the simulated amounts of C* and N*, DFT's layers rebuild the face or react, so their saturation is unsure, and a real face may go on reacting.", "rev-vdW-DF2": 0.0, "r²SCAN+rVV10": 0.0, "optB88-vdW": 0.0, "RPBE": 0.0}, {"member": "γ-TiAl(110)", "note": "The precursor's carbon has no sink in the model's main runs, so any that stays shuts the face, and limits the growth by assumption. A lack of deposition by the precursor alone, or a window's upper end, is therefore no sign that it's stable. In the other limit, if its carbon can also become graphite with no barrier, which may be too easy, the precursor alone still stops up to 650 °C in rev-vdW-DF2. Other residues, or fragments that don't reach bare C, can still shut the face, so that is no sign of stability either. In rev-vdW-DF2 at 350 to 400 °C a dose converts or removes nearly all of the main solid in the one layer within reach, so with a deeper reach it might go on. Near or below the simulated amounts of C* and I*, DFT's layers rebuild the face or react, so their saturation is unsure, and a real face may go on reacting.", "rev-vdW-DF2": 0.0, "r²SCAN+rVV10": 0.0, "optB88-vdW": 0.0, "RPBE": 0.0}], "agreement": {"margin": 25.0, "all methods but RPBE": {"on_each_member's_sign": {"agree": 0, "disagree": 0, "too_close_to_tell": 2}, "on_each_pair's_order": {"agree": 0, "disagree": 0, "too_close_to_tell": 1}}, "all methods": {"on_each_member's_sign": {"agree": 0, "disagree": 0, "too_close_to_tell": 2}, "on_each_pair's_order": {"agree": 0, "disagree": 0, "too_close_to_tell": 1}}, "r²SCAN+rVV10 against rev-vdW-DF2": {"on_each_member's_sign": {"agree": 0, "disagree": 0, "too_close_to_tell": 2}, "on_each_pair's_order": {"agree": 0, "disagree": 0, "too_close_to_tell": 1}, "mean_difference": 0.0, "mean_absolute_difference_as_percent_of_the_mean_size": null, "mean_absolute_difference_in_changes_between_members_as_percent_of_their_mean_size": null}, "optB88-vdW against rev-vdW-DF2": {"on_each_member's_sign": {"agree": 0, "disagree": 0, "too_close_to_tell": 2}, "on_each_pair's_order": {"agree": 0, "disagree": 0, "too_close_to_tell": 1}, "mean_difference": 0.0, "mean_absolute_difference_as_percent_of_the_mean_size": null, "mean_absolute_difference_in_changes_between_members_as_percent_of_their_mean_size": null}, "RPBE against rev-vdW-DF2": {"on_each_member's_sign": {"agree": 0, "disagree": 0, "too_close_to_tell": 2}, "on_each_pair's_order": {"agree": 0, "disagree": 0, "too_close_to_tell": 1}, "mean_difference": 0.0, "mean_absolute_difference_as_percent_of_the_mean_size": null, "mean_absolute_difference_in_changes_between_members_as_percent_of_their_mean_size": null}}}]}